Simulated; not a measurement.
{"formula": "FrCaBr3", "space_group": "Pm-3m", "property": "Bader charges", "method": {"name": "r²SCAN+rVV10, with Bader's analysis of the density", "program": "our DFT code", "known_error": "In our tests on over 100 crystals, our DFT code's and VASP's mean charges of an element differed by 0.01 e in the median, and by about 0.3 e at most, in perchlorates, where our DFT code's match a calculation with all the electrons."}, "notes": ["A Bader charge is not an oxidation state: in a salt it's usually smaller, and in an alloy it also counts how the atoms share the space.", "Our own script averages the atoms' charges, and gives any maximum of the density on a bond between two like atoms of a non-metal or metalloid to those atoms.", "The values leave out spin–orbit coupling.", "The remaining notes are on the crystal's structure and ground state.", "Nearly all the compounds of Fr from which the hull is built are copies of like elements' compounds, so a missing competing phase is likelier than usual.", "The gap of a halide in r²SCAN+rVV10 is typically 25 to 35% too narrow, by our tests."], "values": {"mean_charges_e": {"Fr": 0.87, "Ca": 1.55, "Br": -0.81}, "mean_basin_volumes_Å3": {"Fr": 45.2, "Ca": 13.2, "Br": 41.3}}, "structure": {"cell": {"a": 5.674}, "sites": [["Fr", "1a", 0, 0, 0], ["Ca", "1b", 0.5, 0.5, 0.5], ["Br", "3c", 0, 0.5, 0.5]], "relaxed_in": "r²SCAN+rVV10", "starting_structure": "a guess, made by putting other elements into another crystal's structure, with its cell estimated from like compounds, by learned potentials and a fit to DFT's volumes"}, "ground_state": {"method": "r²SCAN+rVV10", "program": "our DFT code", "energy_above_hull_meV_per_atom": 0, "magnetic_order": "none"}, "run_times": {"this_property": ["Our DFT code, r²SCAN+rVV10 single point with Bader charges (5 atoms, 256 k-points): 14 s on 4 vCPUs (Intel Xeon)."]}}